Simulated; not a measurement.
{"series": "Paramagnetic pairs with an interstitial Fe in silicon, at the charge -1", "what_changes": "its partner (a small v is a vacancy)", "about": "These values are gathered from the members' own records, and the series may have further members that aren't given here. A pair of members is compared in the methods that have both. The methods disagree on it if two put it in opposite orders, each by more than any stated margin, and it's otherwise too close to tell if one is within that margin. Signs are counted likewise. A percentage is null where the mean size is within the margin. Agreement between methods doesn't show that they're right.", "quantities": [{"quantity": "the principal hyperfine coupling of ²⁹Si, for the shell and along the axis where it's largest in HSE06, in MHz", "methods_and_checks": ["These are calculated by DFT in VASP, in HSE06, a dielectric-dependent PBE0, r²SCAN and PBEsol, all at HSE06's static structure, with no spin–orbit coupling. Even in the hybrids, a small isotropic part can be off by tens of per cent or more for that reason, as each record's tests on radicals show. Each cell has one k-point. For the same spin density a coupling goes as 1/S. Against measured couplings, HSE06's median error in size was 7% for nuclei other than transition-metal guests' own, which passed our check, and 39% for those, which missed it: d³ and d⁵ ions were too small, and the d⁷ and d⁸ ions of Co, Ni and Cu too large."], "members": [{"member": "Au_Si, S = 2", "note": "another state is close. In PBEsol this coupling differs between the one k-point and a mesh by 29% of the larger. In PBEsol its spin has another shape than in HSE06, and is probably another state's.", "HSE06": -31.2, "DD-PBE0": -26.9, "r²SCAN": -29.3, "PBEsol": -17.1}, {"member": "Zn_Si, S = 3/2", "HSE06": -14.1, "DD-PBE0": -18.8, "r²SCAN": -19.7, "PBEsol": -21.0}], "agreement": {"margin": 1.0, "all methods": {"on_each_member's_sign": {"agree": 2, "disagree": 0}, "on_each_pair's_order": {"agree": 0, "disagree": 1}}, "DD-PBE0 against HSE06": {"on_each_member's_sign": {"agree": 2, "disagree": 0}, "on_each_pair's_order": {"agree": 1, "disagree": 0}, "mean_difference": -0.2, "mean_absolute_difference_as_percent_of_the_mean_size": 19.9, "mean_absolute_difference_in_changes_between_members_as_percent_of_their_mean_size": 52.6}, "r²SCAN against HSE06": {"on_each_member's_sign": {"agree": 2, "disagree": 0}, "on_each_pair's_order": {"agree": 1, "disagree": 0}, "mean_difference": -1.85, "mean_absolute_difference_as_percent_of_the_mean_size": 16.6, "mean_absolute_difference_in_changes_between_members_as_percent_of_their_mean_size": 43.9}, "PBEsol against HSE06": {"on_each_member's_sign": {"agree": 2, "disagree": 0}, "on_each_pair's_order": {"agree": 0, "disagree": 1}, "mean_difference": 3.6, "mean_absolute_difference_as_percent_of_the_mean_size": 46.4, "mean_absolute_difference_in_changes_between_members_as_percent_of_their_mean_size": 122.8}}}]}